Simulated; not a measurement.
{"reaction": "MoCl5 + C6H5OH → Mo(OC6H5)Cl4 + HCl", "site": "C6H5OH stands for a phenolic hydroxyl. The surface is an oxidised carbon mask, or a resist.", "what": "Exchange. It breaks Mo–Cl and H–O, and makes Mo–O and H–Cl.", "about": "In area-selective deposition, unwanted growth often starts at a few sites or flaws of the surface that should stay bare. This is one first reaction at such a site, of a precursor, a fragment of one, an inhibitor, a co-reactant or a by-product. The second reactant is a small molecule that stands for one site of a surface, and its other groups only cap the bonds that would go on into the solid. It's free in the gas, so it lacks the solid's stiffness, crowding and neighbouring sites, and a cap that bends round and binds can set a value or a trend. Each molecule is taken as a monomer, though some dimerise, as many of Al's do. The entropies and rates are those of two free molecules, so they don't give a chance of sticking to a surface. The reaction was listed by rule, so the same pair may react faster in another way, and its molecules may never have been made. A complex may be held by a cap, and needn't be the lowest. Formulas show which atoms were joined at the start, and no multiple bonds.", "method": {"program": "PySCF 2.15.1, in Gaussian basis sets with density fitting. Elements beyond Kr have scalar-relativistic core potentials, and lighter ones no relativity.", "search": "The learned potential OrbMol-v2 searched each molecule's shapes, conformers and spins. It sought the path from random guesses with the bonds half made, and by drawing the free molecules together, and followed each saddle down on both sides. Isomers of one complex are taken to interconvert freely.", "structures": "The lowest few forms of each molecule and the lowest path's saddles were relaxed in ωB97X-D3(BJ), in def2-TZVP with def2-SVP on C and H. So were that path's intermediates, and the reactants' complex and the deepest one where the potential binds them by over 34 kJ/mol, in one whole spin. That functional also gave the harmonic vibrations (by finite differences), the dipoles, the Mayer bond orders and the Hirshfeld charges, whose free atoms are spherical, spin-restricted Hartree–Fock ones.", "energies": "Single points on those structures in def2-TZVPD, with no counterpoise correction. ωB97M-V is the main method, and each molecule has the spin that is lowest in it. Open shells are unrestricted, and so is a singlet saddle, pair's complex or molecule with a partly filled d shell, where ωB97X-D3(BJ) finds that lower. Those states were tested for stability only in that functional, from which the others start. The d⁰ molecules of Cr, Ru and Os were tested too, unless a doubt says otherwise, but are taken as open shells only where all four functionals prefer that by 8 kJ/mol or more, since exact exchange favours it. Other singlet molecules are restricted and untested. r²SCAN has no exact exchange, and usually puts barriers too low. Spin–orbit coupling is left out, but for the levels of free O, OH and halogen atoms, which are from separate first-order PBE0 runs in our DFT code.", "thermal_terms": "Ideal gases at 1 bar, of rigid rotors with unscaled harmonic vibrations, each in one conformer. The entropy of modes under about 100 cm⁻¹ is damped by Grimme's formula. All the methods share these terms.", "rates": "Transition-state theory from the free reactants over each saddle, with Eckart's tunnelling. That is in series with their meeting, as hard spheres 5 Å across, and with the products' parting, by detailed balance with such a meeting (or for a single product, with its falling apart at kT/h). They're forward rates, in the limit of high pressure, with any complex in a steady state. An error of 10 kJ/mol changes one eightfold at 300 °C. The shared entropies' error can be tenfold too, and isn't in the spread."}, "known_errors": ["Against measurements on small molecules, ωB97M-V missed three of our five marks. Its reaction enthalpies are off by 7 kJ/mol on average (8%) in 27 cases with no transition metal, which passed, and by 20 (24%) in 14 with one, which missed. Its 16 rates of abstraction are off threefold on average, which passed. Its 12 other rates are off twentyfold, and their changes between like cases by 106%, which missed. The worst are its only two of transition metals: Ti(NMe2)4 with NH3 is ten million times too slow, for no known reason, and Fe(CO)4 with H2, which changes spin, 20,000 times too fast. Its 20 activation energies are off by 7 kJ/mol (42%), which missed. In that order CCSD(T), which lacks that Ti case, is off by 6%, 16%, elevenfold, eightfold and 21%. Four more cases have no calculated rate. Nearly all the rates are of silanes and germanes, and none is of Mo, W, Ru, Rh or Ir, nor of an exchange between centres, a silylation, an addition to an oxo or a transfer of O.", "In 47 random cases with a rate, most of them small, a separate search from other random starts gave one over ten times higher in 1 (2%), by 300,000 times, and over ten times lower in 2.", "DFT refines only the potential's lowest saddle for a stage, unless that fails. ", "No site's model was checked against a measurement on a surface. So a small difference between two sites may be chance."], "molecules": {"MoCl5": {"spin": "doublet", "reacting_bonds": ["Mo–Cl 2.28 Å, order 1.13"], "charges_e": ["Mo +0.65"], "dipole_D": 1.23, "symmetry_number": 2}, "C6H5OH": {"spin": "singlet", "reacting_bonds": ["H–O 0.96 Å, order 0.96"], "dipole_D": 1.35, "symmetry_number": 1}, "Mo(OC6H5)Cl4": {"spin": "doublet", "reacting_bonds": ["Mo–O 1.78 Å, order 1.11"], "charges_e": ["Mo +0.72"], "dipole_D": 5.28, "symmetry_number": 1}, "HCl": {"spin": "singlet", "reacting_bonds": ["H–Cl 1.28 Å, order 0.99"], "dipole_D": 1.26, "symmetry_number": 1}}, "reaction_enthalpy_at_298_K_kJ_mol": {"ωB97M-V": -32.2, "PW6B95-D3(BJ)": -27.3, "PBE0-D3(BJ)": -25.6, "r²SCAN-D4": -27.8, "range": "6.6 kJ/mol, 23% of their mean size", "signs": "agree"}, "of_which_zero_point_kJ_mol": -12.0, "reaction_entropy_at_298_K_J_mol_K": -23.6, "ωB97M-V_reaction_free_energy_at_1_bar_kJ_mol": {"100 °C": -22.5, "200 °C": -19.0, "300 °C": -15.4, "400 °C": -11.8}, "paths": [{"whole_spin": "doublet", "tries": 176, "path": "The lowest found. A lower one may exist.", "stages": [{"saddle_between": "the reactants' complex and the products' complex, by descents on the potential, whose saddle is like this one", "imaginary_mode_cm-1": "839i", "enthalpy_over_the_free_reactants_at_298_K_kJ_mol": {"ωB97M-V": 10.8, "PW6B95-D3(BJ)": 10.3, "PBE0-D3(BJ)": 4.2, "r²SCAN-D4": -5.7, "range": "16.5 kJ/mol, of values near zero", "signs": "differ"}, "of_which_zero_point_kJ_mol": -11.2, "entropy_at_298_K_J_mol_K": -185.3, "parting": ["Mo–Cl 2.65 Å, order 0.55", "H–O 1.33 Å, order 0.27"], "forming": ["Mo–O 2.00 Å, order 0.66", "H–Cl 1.45 Å, order 0.64"], "charge_on_the_first_reactants_atoms_e": -0.04, "spin_on_them": 1.01, "structure_Å": "Mo 0.00 0.00 0.00; Cl -1.69 -1.10 -1.07; Cl 0.09 -1.61 1.53; Cl 0.13 1.74 -1.99; Cl 1.93 0.91 0.82; Cl -1.32 1.52 0.91; O 1.14 -0.65 -1.51; H 0.89 0.51 -2.11; C 1.03 -1.81 -2.25; C 1.31 -3.03 -1.64; H 1.60 -3.06 -0.59; C 1.23 -4.20 -2.40; H 1.45 -5.16 -1.93; C 0.85 -4.15 -3.74; H 0.78 -5.06 -4.33; C 0.57 -2.91 -4.34; H 0.28 -2.86 -5.39; C 0.66 -1.74 -3.59; H 0.43 -0.77 -4.04"}], "lowest_complexes_found": [{"what": "the reactants' complex", "enthalpy_over_the_free_reactants_at_298_K_kJ_mol": {"ωB97M-V": -53.5, "PW6B95-D3(BJ)": -50.2, "PBE0-D3(BJ)": -46.8, "r²SCAN-D4": -47.5, "range": "6.7 kJ/mol, 14% of their mean size", "signs": "agree"}, "entropy_at_298_K_J_mol_K": -174.1, "parting": ["Mo–Cl 2.29 Å, order 1.09", "H–O 0.97 Å, order 0.92"], "forming": ["Mo–O 2.37 Å, order 0.28", "H–Cl 2.69 Å, order 0.00"], "charge_on_the_first_reactants_atoms_e": -0.15, "spin_on_them": 1.0}]}], "rates": {"°C": [100, 200, 300, 400], "log10_rate_constant_cm3_per_molecule_and_s": {"ωB97M-V": [-17.5, -17.2, -16.9, -16.7], "PW6B95-D3(BJ)": [-17.5, -17.1, -16.9, -16.7], "PBE0-D3(BJ)": [-16.6, -16.5, -16.3, -16.2], "r²SCAN-D4": [-15.4, -15.5, -15.5, -15.5], "range": [2.1, 1.7, 1.4, 1.2]}, "ωB97M-V_log10_chance_per_collision": [-7.9, -7.7, -7.4, -7.3], "ωB97M-V_limited_at_300_°C_by": "a saddle", "ωB97M-V_tunnelling_factor_at_the_highest_saddle": [1.5, 1.3, 1.2, 1.2]}, "run_times": ["search over shapes, conformers and spins, with the learned potential OrbMol-v2, 4 runs (2 to 17 atoms): 10 to 89 s each on 4 vCPUs (AMD EPYC, Intel Xeon).", "ωB97X-D3(BJ) relaxations and vibrations, and single points in four functionals, in PySCF, 2 runs (6 to 17 atoms): 1,621 to 9,958 s each on 16 vCPUs (AMD EPYC).", "ωB97X-D3(BJ) relaxations and vibrations, and single points in four functionals, in PySCF, 2 runs (2 to 13 atoms): 8 to 454 s each on 4 vCPUs (AMD EPYC, Intel Xeon).", "search for a reaction's path, with the learned potential OrbMol-v2, 2 runs (19 atoms): 451 to 453 s each on 16 vCPUs (AMD EPYC).", "ωB97X-D3(BJ) saddle search and vibrations, and single points in four functionals, in PySCF (19 atoms): 5,119 s on 16 vCPUs (AMD EPYC).", "ωB97X-D3(BJ) relaxation of a complex, its vibrations, and single points in four functionals, in PySCF (19 atoms): 5,358 s on 16 vCPUs (AMD EPYC)."]}